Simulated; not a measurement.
{"formula": "SnB2S4", "space_group": "P2_1/c", "property": "band gap", "method": {"name": "HSE06, without phonons or spin–orbit coupling, but for the values that name the coupling", "program": "dft", "known_error": "In our tests on 150 semiconductors to which it gave 1 to 4 eV, HSE06 missed the measured gap by 0.3 eV on average, and was up to about 1 eV too narrow in ionic ones."}, "notes": ["The change that spin–orbit coupling makes to the gap is from HSE06 made self-consistent with it.", "Coordinates of k are in the reciprocal axes of the conventional cell."], "values": {"band_gap_eV": 2.44, "gap_type": "direct", "valence_top_at": "zone-boundary point k = (0.5, 0, 0)", "conduction_bottom_at": "zone-boundary point k = (0.5, 0, 0)", "least_direct_gap_eV": 2.44, "band_gap_with_spin_orbit_eV": 2.41, "least_direct_gap_with_spin_orbit_eV": 2.41}, "structure": {"cell": {"a": 6.526, "b": 14.295, "c": 6.06, "beta": 111.56}, "sites": [["Sn", "4e", 0.2196, 0.1113, 0.2548], ["B", "4e", 0.2713, 0.7281, 0.8214], ["B", "4e", 0.4686, 0.5803, 0.5816], ["S", "4e", 0.0874, 0.7374, 0.0051], ["S", "4e", 0.2668, 0.0062, 0.8578], ["S", "4e", 0.3771, 0.6003, 0.8445], ["S", "4e", 0.4679, 0.1952, 0.0406]], "relaxed_in": "r²SCAN", "starting_structure": "a guess, made by putting other elements into another crystal's structure, and relaxing or resizing it with learned potentials"}, "ground_state": {"method": "r²SCAN", "program": "dft", "energy_above_hull_meV_per_atom": 19, "band_gap_eV": 1.98, "band_gap_with_spin_orbit_eV": 1.95, "magnetic_order": "none"}, "notes_on_the_results": {"notes": ["The valence bands are as high at a point near k = (0.09, 0, 0.09), to within 0.01 eV."]}, "run_times": {"this_property": ["HSE06 single point with band energies (28 atoms, 20 k-points, bands at 8 k-points): 25 s on 32 vCPUs (AMD EPYC).", "HSE06 single point with band energies (28 atoms, 10 k-points, bands at 2 k-points): 18 s on 16 vCPUs (AMD EPYC).", "HSE06+SOC single point with band energies (28 atoms, 10 k-points, bands at 2 k-points): 79 s on 32 vCPUs (AMD EPYC).", "Together these used 60 vCPU-minutes."]}}